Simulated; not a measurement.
{"formula": "MnZr6Cl15", "space_group": "Im-3m", "property": "magnetic ground state among collinear orders", "method": {"name": "r²SCAN+rVV10", "program": "dft", "known_error": "On oxides and halides that come out as metals without a U in our tests, it told rightly whether a magnet has a net moment or is an antiferromagnet in 25 of 44, and gave moments to 32 of 38 that have no magnetic order. Its competing phases and elements may have used any of our builds. Put on one zero, their energies agreed within 0.13 meV per atom in nine of ten, but about one magnetic run in fifty ended in another state."}, "notes": ["The moments are spins alone, and a site's is that within a sphere whose radius is about 0.4 of its atom's shortest bond.", "Without a U, r²SCAN+rVV10 can turn an insulating oxide or halide with moments into a metal.", "r²SCAN+rVV10 can give a metal moments that are too large, or that the real one lacks, and can choose the wrong order."], "caution": "Some of these results are doubtful; see the notes after them.", "values": {"magnetic_order": "ferrimagnetic", "kind_of_order_is_decided_in_this_method": false, "net_moment_μB_per_formula_unit": 2.0, "magnetisation_T": 0.044, "site_moments_μB": {"Mn": -0.23, "Zr": [0.15, 0.12]}, "spin_polarisation_at_fermi_level_percent": -100, "whole_band_gap_of_the_insulating_spin_eV": 1.74, "list_of_orders": [{"order": "spins opposed in half of the Mn–Mn pairs at 8.83 Å", "energy_meV_per_magnetic_atom": -3.1}, {"order": "spins opposed in all of the Mn–Mn pairs at 8.83 Å", "energy_meV_per_magnetic_atom": 0.0}, {"order": "parallel spins on Mn with Zr opposed", "energy_meV_per_magnetic_atom": 0}]}, "structure": {"cell": {"a": 10.191}, "sites": [["Mn", "2a", 0, 0, 0], ["Zr", "12e", 0.2403, 0, 0], ["Cl", "6b", 0, 0.5, 0.5], ["Cl", "24h", 0, 0.2498, 0.2498]], "relaxed_in": "r²SCAN+rVV10", "starting_structure": "a guess, made by putting other elements into another crystal's structure, and relaxing or resizing it with learned potentials"}, "ground_state": {"method": "r²SCAN+rVV10", "program": "dft", "energy_above_hull_meV_per_atom": 41}, "notes_on_the_results": {"notes": ["By their coarse meshes of k-points, the list's energies can be several meV off.", "The polarisation is averaged over about 0.1 eV, and is negative since it favours the minority spin.", "The magnetic order is undecided, since the lowest states are too close to rank with confidence. One of them has opposed spins and no net moment, and the values are for another. Spins are opposed in all of the Mn–Zr pairs at 2.45 Å and in none of the Zr–Zr pairs at 3.46 Å. The pairs that Cl bridges at over 140° are Zr–Cl–Zr at 5.29 Å (180°), all parallel.", "This is the lowest state found from 32 collinear starts. The list's distances and energies, per Mn or Zr atom, are from rougher runs with fewer k-points, on one structure close to the final one. With the two compared states relaxed and with the full k-points, the best other state whose large spins aren't parallel lies 1.8 meV per Mn or Zr atom higher.", "Parallel spins gain 8.5 meV per Mn or Zr atom on leaving the crystal's symmetry, under which the electrons share a degenerate level's orbitals equally. That comes from filling some of those orbitals rather than others, together with the distortion, and mostly from the filling if the atoms hardly move.", "A distortion to a lower symmetry strains the crystal by up to 1.4% and shifts atoms by up to 0.04 Å, which is averaged out in the structure that is given.", "It is a half-metal, with its gap in the majority spin."]}}